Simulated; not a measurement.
{"formula": "La2GaSi", "space_group": "Amm2", "property": "magnetic ground state among collinear orders", "method": {"name": "r²SCAN", "program": "dft", "known_error": "On metals with no moment on V to Ni or in an f shell in our tests, it told rightly whether a magnet has a net moment or is an antiferromagnet in 4 of 7, gave moments to 7 of 18 that have no magnetic order, and made weak magnets' moments several times too large. Its competing phases and elements may have used any of our builds. Put on one zero, their energies agreed within 0.13 meV per atom in nine of ten, but about one magnetic run in fifty ended in another state."}, "notes": ["The moments are spins alone, and a site's is that within a sphere whose radius is about 0.4 of its atom's shortest bond.", "A label such as La1 counts that element's sites, in the structure's order.", "The polarisation is averaged over about 0.1 eV.", "r²SCAN can give a metal moments that are too large, or that the real one lacks, and can choose the wrong order."], "caution": "Some of these results are doubtful; see the notes after them.", "structure": {"cell": {"a": 4.14, "b": 4.57, "c": 11.452}, "sites": [["La", "2a", 0, 0, 0], ["La", "2b", 0.5, 0, 0.2835], ["Ga", "2a", 0, 0, 0.7074], ["Si", "2b", 0.5, 0, 0.5739]], "relaxed_in": "r²SCAN", "starting_structure": "a guess, made by putting other elements into a structure that a learned potential had relaxed, and scaling its cell"}, "values": {"magnetic_order": "ferromagnetic", "kind_of_order_is_decided_in_this_method": false, "net_moment_μB_per_formula_unit": 1.01, "magnetisation_T": 0.11, "site_moments_μB": {"La1": 0.17, "La2": 0.18}, "spin_polarisation_at_fermi_level_percent": 52, "list_of_orders": [{"order": "parallel spins", "energy_meV_per_magnetic_atom": 0}, {"order": "parallel spins (no moment on La)", "energy_meV_per_magnetic_atom": 10.5}, {"order": "no moments", "energy_meV_per_magnetic_atom": 33}]}, "ground_state": {"method": "r²SCAN", "program": "dft", "energy_above_hull_meV_per_atom": 0}, "notes_on_the_results": {"notes": ["By their coarse meshes of k-points, the list's energies can be several meV off.", "The magnetic order is undecided, since a rougher run with opposed spins, which are slight within the atomic spheres, ended near or below parallel spins and wasn't followed up. The values are for the lowest of the other states.", "No state is clearly lower than this one, of those found from 11 collinear starts. The list's distances and energies, per La, are from rougher runs with fewer k-points, on the structure relaxed from parallel spins. With the two compared states relaxed and with the full k-points, the best other state lies 29 meV per La higher. One rougher run, whose opposed spins are slight within the atomic spheres, ended 0.2 meV per La below parallel spins, and isn't counted among the other states. So parallel spins may lead by less or not at all."]}}